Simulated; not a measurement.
{"property": "binding of a point defect to a dislocation", "host": "Pt", "host_structure": "fcc", "dislocation": "1/2⟨110⟩ 60° dislocation", "burgers_vector": "1/2⟨110⟩, 2.77 Å long", "line": "⟨110⟩", "glide_plane": "{111}", "defect": "interstitial Pt", "series": ["Interstitials at the 1/2⟨110⟩ 60° dislocation in Pt, by defect", "Interstitial Pt at the dislocations of Pt, by dislocation", "Interstitial Pt at the 1/2⟨110⟩ 60° dislocation in fcc elements, by host"], "definition": "The defect's energy in the perfect crystal less that at its best place found at the core, each over the same cell without it, so that a positive value means attraction. The defect is defined by the atoms added and removed, and may take any shape.", "cell": "A periodic cell of 630 atoms, 8.3 Å long along the line, has two straight dislocations of opposite sign. Each lies 22 Å from the nearest other, and the cell was strained to cancel its mean normal stresses across the line, which leaves shear stresses of up to 0.9 GPa. Like dislocations repeat every 42 Å on a glide plane, which makes a split or spread core narrower than a lone one. One dislocation takes the defect.", "method": "Plane-wave PAW DFT in our DFT code, at 0 K, with no vibrations or spin–orbit coupling. Every run has a cutoff of 330 eV (the middle of its fade, and below the program's default for many elements), with our DFT code's larger frozen core for Pt, and Gaussian smearing of 0.25 eV. PBEsol relaxed the structures, at its own lattice. The values in r²SCAN and RPBE are single points on those, scaled to each one's own volume. Each supercell's energy follows our DFT code's search for lower electronic states, magnetic ones included. The reference is a perfect supercell of 243 atoms with the same length along the line. Forces are under 0.02 eV/Å, with the atoms over 11 Å across the line from the defect held, on a 1×1×2 k-mesh that is shifted by a quarter step. Half-shifted meshes of 2×2×8 and 3×3×8 in the two cells, run from the same moments with no new search, change PBEsol's binding by -0.01 eV, which is added to each method's value. They also decide between places within 0.08 eV.", "search": "At the core the learned potential PET-MAD made 80 relaxations, from unlike hollows and other places and from random leaps. DFT relaxed 3 structures: the lowest of those. The perfect crystal was searched likewise, with 3 in DFT.", "known_errors": "This kind of calculation narrowly missed its check against measurements. r²SCAN gave 9 of 13 bindings within a factor of 1.5 (median error 18%), while H in Al, N in Fe, O in Ta and Ag in Al were 36 to 70% too weak. Differences between like cases had 13 of 16 signs right, but a median error of 53%, where 50% was allowed. That covers only the hosts Al, Fe, Ni, Cu, Ag, Ta and W. In a test with embedded-atom potentials, this cell bound a vacancy 15% more strongly in Al and 26% more strongly in Cu than a cell over twice as wide. In 5 DFT repeats, a line at least half as long again changed the binding by 0.015 eV (3%) on average. In 11 random cases, a search twice as wide and from another seed changed none by over 0.03 eV (3%). On nine bindings in Al, Cu, Mo and W, eight of them in smaller cells, r²SCAN in VASP differed by 0.012 eV (2%) on average, and by at most 0.035 eV (9%). On 27 in Al, Nb and Ta it differed by 0.029 eV (4%) on average, and most for Fe, whose moments differed too: by 0.12 eV (14%) in Ta, and by 0.23 eV in Nb, where our DFT code found no binding. In 58 tests of r²SCAN, PBEsol and RPBE on small cells, these settings gave forces within 0.5% of those at 600 eV with the default cores.", "doubts": ["Some of these results are doubtful; see the notes after them."], "binding_energy_eV": {"PBEsol": 5.05, "r²SCAN": 4.76, "RPBE": 4.35}, "agreement": "All find attraction. They span 0.70 eV, or 15% of their mean size.", "by_place": {"about": "PBEsol's binding at each unlike place that it relaxed, on the relaxations' mesh, plus the finer meshes' change of the best place's binding. So the other rows can be 0.1 eV off.", "columns": ["x from the core's middle (Å)", "y", "the clean site's volume (% over the crystal's)", "nearest atoms", "binding (eV)"], "rows": [[0.0, 1.8, 3.9, "10 Pt at 0.56–3.07 Å from the defect's middle", 5.05], [-0.1, 1.8, 3.9, "a central Pt with 10 Pt at 2.50–3.04 Å", 5.05]]}, "structures_in_PBEsol": {"about": "Of the main states. Atoms are given in Å from the middle of the defect, with z along the line, and at the core y normal to {111}. The crystal's nearest neighbours are 2.77 Å apart. An interstitial's clean site is the six nearest atoms of the clean cell.", "clean_core": {"atoms_unlike_the_crystal's_by_common_neighbour_analysis_in_2.77_ang_of_line": {"hcp": 4, "other": 3}}, "at_the_core": {"ang_from_the_core's_middle": 1.8, "side": "away from the extra half-plane (stretched)", "clean_site's_Voronoi_volume_percent_over_the_crystal's": 3.9, "nearest_atoms": "10 Pt at 0.56–3.07 Å from the defect's middle", "host_atoms_that_moved_over_0.3_bonds": 5, "moment_added_to_the_cell_muB": 0.0, "atoms": ["Pt -0.49 -0.02 -0.27", "Pt 1.73 0.01 0.90", "Pt 0.29 -2.24 1.09", "Pt 1.47 0.13 -2.08", "Pt 0.21 2.35 -1.07", "Pt 0.03 2.08 1.73", "Pt -2.36 0.08 1.47", "Pt 0.29 -2.23 -1.73", "Pt -1.99 -2.23 -0.23", "Pt -2.48 0.00 -1.81", "Pt -2.51 2.25 -0.07", "Pt 2.60 -2.19 -0.43", "Pt 2.71 2.39 0.50", "Pt 1.38 0.15 3.53", "Pt -1.97 -2.24 2.56", "Pt 3.91 0.20 -0.68", "Pt 2.59 -2.16 2.38"]}, "in_the_perfect_crystal": {"nearest_atoms": "12 Pt at 1.11–3.08 Å from the defect's middle", "host_atoms_that_moved_over_0.3_bonds": 1, "moment_added_to_the_cell_muB": 0.0, "atoms": ["Pt -0.59 -0.81 0.48", "Pt 0.65 0.90 -0.52", "Pt 0.82 -2.23 -1.39", "Pt -2.38 0.03 -1.39", "Pt -0.75 2.32 1.34", "Pt 2.45 0.07 1.35", "Pt 0.07 0.09 2.81", "Pt 0.00 0.01 -2.86", "Pt 1.05 -2.38 1.49", "Pt -2.61 0.20 1.49", "Pt -0.98 2.47 -1.53", "Pt 2.67 -0.11 -1.53", "Pt -1.88 -2.66 -0.29", "Pt 1.94 2.75 0.25", "Pt -1.54 -2.18 2.68", "Pt 1.61 2.28 -2.72", "Pt -3.22 2.35 -0.02", "Pt 3.29 -2.25 -0.02", "Pt -1.58 -2.24 -2.90", "Pt 1.65 2.33 2.86"]}}, "notes_on_the_results": {"doubts": ["A self-interstitial's strain reaches much farther than those of the solutes on which the cells were tested. A dislocation with an edge component can absorb it as a step of climb, so the value is for one in each cell's length of line."]}, "run_times": ["PBEsol relaxation of the host alone in the dipole's cell, with a search for lower electronic states, in our DFT code (630 atoms): 167 s on one H200.", "a search of a defect's sites and shapes, with the learned potential PET-MAD, 2 runs (243 to 630 atoms): 439 to 777 s each on 16 vCPUs (AMD EPYC, Intel Xeon).", "PBEsol relaxation of the defect in the dipole's cell, with a search for lower electronic states, in our DFT code, 3 runs (631 atoms): 165 to 169 s each on one H100.", "PBEsol single point of the host alone in the dipole's cell, on a finer mesh, in our DFT code (630 atoms): 90 s on one H200.", "PBEsol single point of the defect in the dipole's cell, on a finer mesh, in our DFT code, 2 runs (631 atoms): 164 s each on one H100.", "r²SCAN single point of the defect in the dipole's cell, with a search for lower electronic states, in our DFT code (631 atoms): 263 s on one H100.", "r²SCAN single point of the host alone in the dipole's cell, with a search for lower electronic states, in our DFT code (630 atoms): 267 s on one H100.", "RPBE single point of the defect in the dipole's cell, with a search for lower electronic states, in our DFT code (631 atoms): 142 s on one H100.", "RPBE single point of the host alone in the dipole's cell, with a search for lower electronic states, in our DFT code (630 atoms): 136 s on one H100.", "PBEsol relaxation of the host alone in the perfect supercell, with a search for lower electronic states, in our DFT code (243 atoms): 576 s on 16 vCPUs (AMD EPYC).", "PBEsol relaxation of the defect in the perfect supercell, with a search for lower electronic states, in our DFT code, 3 runs (244 atoms): 27 to 28 s each on one H100.", "PBEsol single point of the host alone in the perfect supercell, on a finer mesh, in our DFT code (243 atoms): 25 s on one H200.", "PBEsol single point of the defect in the perfect supercell, on a finer mesh, in our DFT code (244 atoms): 28 s on one H100.", "r²SCAN single point of the defect in the perfect supercell, with a search for lower electronic states, in our DFT code (244 atoms): 42 s on one H100.", "r²SCAN single point of the host alone in the perfect supercell, with a search for lower electronic states, in our DFT code (243 atoms): 1,167 s on 16 vCPUs (AMD EPYC).", "RPBE single point of the defect in the perfect supercell, with a search for lower electronic states, in our DFT code (244 atoms): 23 s on one H100.", "RPBE single point of the host alone in the perfect supercell, with a search for lower electronic states, in our DFT code (243 atoms): 668 s on 16 vCPUs (AMD EPYC)."]}